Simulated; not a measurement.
{"reaction": "Rh(C2H4)2(acac) + SiH4 → RhH(C2H4)2(SiH3)(acac)", "what": "Oxidative addition in the gas: the metal inserts into the Si–H bond of SiH4.", "abbreviations": {"acac": "acetylacetonate, C5H7O2"}, "about": "One reaction of two uncharged molecules in the gas. The first is a precursor for atomic layer or chemical vapour deposition, a fragment of one or the product of its earlier exchanges, and the other a co-reactant, etchant, by-product or radical that it may meet. Such reactions run where doses overlap, and are only analogues of those on a surface. The reaction was listed by rule, so the same pair may react faster in another way, and its molecules may never have been made. Each is taken as a monomer, though some, such as BH3 and many of Al's, dimerise. Formulas show which atoms are joined, and no multiple bonds.", "method": {"program": "PySCF 2.15.1, in Gaussian basis sets with density fitting. Elements beyond Kr have scalar-relativistic core potentials, and lighter ones no relativity.", "search": "The learned potential OrbMol-v2 searched each molecule's shapes, conformers and spins. It sought the path from random guesses with the bonds half made, and by drawing the free molecules together, and followed each saddle down on both sides. Isomers of one complex are taken to interconvert freely.", "structures": "The lowest few forms of each molecule and the lowest path's saddles were relaxed in ωB97X-D3(BJ), in def2-TZVP with def2-SVP on C and H. So were that path's intermediates, and the reactants' complex and the deepest one where the potential binds them by over 34 kJ/mol, in one whole spin. That functional also gave the harmonic vibrations (by finite differences), the dipoles, the Mayer bond orders and the Hirshfeld charges, whose free atoms are spherical, spin-restricted Hartree–Fock ones.", "energies": "Single points on those structures in def2-TZVPD, with no counterpoise correction. ωB97M-V is the main method, and each molecule has the spin that is lowest in it. Open shells are unrestricted, and so is a singlet saddle, pair's complex or molecule with a partly filled d shell, where ωB97X-D3(BJ) finds that lower. Those states were tested for stability only in that functional, from which the others start. The d⁰ molecules of Cr, Ru and Os were tested too, unless a doubt says otherwise, but are taken as open shells only where all four functionals prefer that by 8 kJ/mol or more, since exact exchange favours it. Other singlet molecules are restricted and untested. r²SCAN has no exact exchange, and usually puts barriers too low. Spin–orbit coupling is left out, but for the levels of free O, OH and halogen atoms, which are from separate first-order PBE0 runs in our DFT code.", "thermal_terms": "Ideal gases at 1 bar, of rigid rotors with unscaled harmonic vibrations, each in one conformer. The entropy of modes under about 100 cm⁻¹ is damped by Grimme's formula. All the methods share these terms.", "rates": "Transition-state theory from the free reactants over each saddle, with Eckart's tunnelling. That is in series with their meeting, as hard spheres 5 Å across, and with the products' parting, by detailed balance with such a meeting (or for a single product, with its falling apart at kT/h). They're forward rates, in the limit of high pressure, with any complex in a steady state. An error of 10 kJ/mol changes one eightfold at 300 °C. The shared entropies' error can be tenfold too, and isn't in the spread."}, "known_errors": ["Against measurements on small molecules, ωB97M-V missed three of our five marks. Its reaction enthalpies are off by 7 kJ/mol on average (8%) in 27 cases with no transition metal, which passed, and by 20 (24%) in 14 with one, which missed. Its 16 rates of abstraction are off threefold on average, which passed. Its 12 other rates are off twentyfold, and their changes between like cases by 106%, which missed. The worst are its only two of transition metals: Ti(NMe2)4 with NH3 is ten million times too slow, for no known reason, and Fe(CO)4 with H2, which changes spin, 20,000 times too fast. Its 20 activation energies are off by 7 kJ/mol (42%), which missed. In that order CCSD(T), which lacks that Ti case, is off by 6%, 16%, elevenfold, eightfold and 21%. Four more cases have no calculated rate. Nearly all the rates are of silanes and germanes, and none is of Mo, W, Ru, Rh or Ir, nor of an exchange between centres, a silylation, an addition to an oxo or a transfer of O.", "In 47 random cases with a rate, most of them small, a separate search from other random starts gave one over ten times higher in 1 (2%), by 300,000 times, and over ten times lower in 2.", "DFT refines only the potential's lowest saddle for a stage, unless that fails. "], "molecules": {"Rh(C2H4)2(acac)": {"spin": "singlet", "charges_e": ["Rh +0.36"], "dipole_D": 1.29, "symmetry_number": 2}, "SiH4": {"spin": "singlet", "reacting_bonds": ["Si–H 1.48 Å, order 0.96"], "charges_e": ["Si +0.29"], "dipole_D": 0.0, "symmetry_number": 12}, "RhH(C2H4)2(SiH3)(acac)": {"spin": "singlet", "reacting_bonds": ["Rh–Si 2.31 Å, order 0.93", "Rh–H 1.53 Å, order 0.85"], "charges_e": ["Rh +0.34"], "dipole_D": 2.21, "symmetry_number": 1}}, "the_parted_bond_in_the_product": "Si–H 2.60 Å, order 0.05", "reaction_enthalpy_at_298_K_kJ_mol": {"ωB97M-V": -5.1, "PW6B95-D3(BJ)": 4.2, "PBE0-D3(BJ)": -3.8, "r²SCAN-D4": -14.9, "range": "19.1 kJ/mol, of values near zero", "signs": "differ"}, "of_which_zero_point_kJ_mol": 10.8, "reaction_entropy_at_298_K_J_mol_K": -138.8, "ωB97M-V_reaction_free_energy_at_1_bar_kJ_mol": {"100 °C": 47.0, "200 °C": 61.0, "300 °C": 74.9, "400 °C": 88.7}, "paths": [{"whole_spin": "singlet", "tries": 224, "path": "The lowest found. A lower one may exist.", "stages": [{"saddle_between": "the reactants' complex and the product, by descents in DFT", "imaginary_mode_cm-1": "54i", "enthalpy_over_the_free_reactants_at_298_K_kJ_mol": {"ωB97M-V": 24.2, "PW6B95-D3(BJ)": 27.6, "PBE0-D3(BJ)": 18.7, "r²SCAN-D4": 13.9, "range": "13.7 kJ/mol, 65% of their mean size", "signs": "agree"}, "of_which_zero_point_kJ_mol": 8.9, "entropy_at_298_K_J_mol_K": -151.0, "parting": ["Si–H 1.61 Å, order 0.59"], "forming": ["Rh–Si 2.51 Å, order 0.52", "Rh–H 1.76 Å, order 0.35"], "charge_on_the_first_reactants_atoms_e": 0.08, "structure_Å": "Rh 0.00 0.00 0.00; C 0.25 -1.93 -0.75; H 1.32 -2.17 -0.84; H -0.33 -2.13 -1.65; C -0.37 -2.01 0.53; H -1.41 -2.32 0.63; H 0.26 -2.23 1.40; C -1.50 0.78 -1.38; H -1.29 0.46 -2.40; H -1.53 1.86 -1.20; C -2.10 -0.10 -0.49; H -2.38 -1.10 -0.82; H -2.59 0.28 0.41; C -0.54 2.97 3.25; H -1.38 2.53 3.80; H 0.18 3.39 3.97; H -0.94 3.78 2.62; C 0.07 1.91 2.36; O -0.67 1.48 1.44; C 1.40 1.48 2.63; H 1.91 1.98 3.46; C 2.08 0.42 2.03; C 3.45 0.04 2.57; H 4.18 0.07 1.74; H 3.41 -1.01 2.93; H 3.78 0.69 3.38; O 1.70 -0.32 1.06; Si 1.55 0.61 -1.88; H 1.94 1.90 -2.54; H 2.81 -0.05 -1.46; H 0.89 -0.16 -2.96; H 0.85 1.39 -0.66"}]}], "rates": {"°C": [100, 200, 300, 400], "log10_rate_constant_cm3_per_molecule_and_s": {"ωB97M-V": [-17.7, -16.8, -16.2, -15.7], "PW6B95-D3(BJ)": [-18.2, -17.2, -16.5, -16.0], "PBE0-D3(BJ)": [-16.9, -16.2, -15.7, -15.3], "r²SCAN-D4": [-16.3, -15.7, -15.3, -15.0], "range": [1.9, 1.5, 1.2, 1.0]}, "ωB97M-V_log10_chance_per_collision": [-8.3, -7.5, -6.9, -6.5], "ωB97M-V_limited_at_300_°C_by": "a saddle", "ωB97M-V_tunnelling_factor_at_the_highest_saddle": [1.0, 1.0, 1.0, 1.0]}, "doubts": ["A single product has to lose its energy in collisions, so at a reactor's low pressure the rate can be far lower, or the product may fall apart in another way."], "run_times": ["search over shapes, conformers and spins, with the learned potential OrbMol-v2, 2 runs (27 to 32 atoms): 146 to 189 s each on 16 vCPUs (AMD EPYC).", "ωB97X-D3(BJ) relaxations and vibrations, and single points in four functionals, in PySCF, 2 runs (27 to 32 atoms): 2,553 to 8,421 s each on 16 vCPUs (AMD EPYC, Intel Xeon).", "search over shapes, conformers and spins, with the learned potential OrbMol-v2 (5 atoms): 13 s on 4 vCPUs (Intel Xeon).", "ωB97X-D3(BJ) relaxations and vibrations, and single points in four functionals, in PySCF (5 atoms): 24 s on 4 vCPUs (AMD EPYC).", "search for a reaction's path, with the learned potential OrbMol-v2, 2 runs (32 atoms): 2,294 to 3,536 s each on 16 vCPUs (AMD EPYC).", "ωB97X-D3(BJ) saddle search and vibrations, and single points in four functionals, in PySCF (32 atoms): 12,824 s on 16 vCPUs (AMD EPYC)."]}